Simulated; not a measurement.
{"formula": "Fr2Rh3Se4", "space_group": "Fmmm", "property": "Bader charges", "method": {"name": "r²SCAN+rVV10, with Bader's analysis of the density", "program": "our DFT code", "known_error": "In our tests on over 100 crystals, our DFT code's and VASP's mean charges of an element differed by 0.01 e in the median, and by about 0.3 e at most, in perchlorates, where our DFT code's match a calculation with all the electrons."}, "notes": ["A Bader charge is not an oxidation state: in a salt it's usually smaller, and in an alloy it also counts how the atoms share the space.", "Our own script averages the atoms' charges, and gives any maximum of the density on a bond between two like atoms of a non-metal or metalloid to those atoms.", "The values leave out spin–orbit coupling.", "The remaining notes are on the crystal's structure and ground state.", "Nearly all the compounds of Fr from which the hull is built are copies of like elements' compounds, so a missing competing phase is likelier than usual.", "Without a U, the gap in r²SCAN+rVV10 of a compound with moments on an open d shell can be several times too narrow.", "The magnetic orders were compared without spin–orbit coupling, which is strong on Rh, and can change which is lowest.", "r²SCAN+rVV10 can choose the wrong magnetic order, or give one to a crystal that really has none."], "caution": "The crystal's structure or ground state is in some doubt; see the notes after the results.", "values": {"mean_charges_e": {"Fr": 0.79, "Rh": 0.15, "Se": -0.51}, "mean_basin_volumes_Å3": {"Fr": 39.2, "Rh": 19.9, "Se": 29.0}}, "structure": {"cell": {"a": 6.267, "b": 10.763, "c": 15.084}, "sites": [["Fr", "8i", 0, 0, 0.3412], ["Rh", "4a", 0, 0, 0], ["Rh", "8e", 0.25, 0.25, 0], ["Se", "16m", 0, 0.1672, 0.1099]], "relaxed_in": "r²SCAN+rVV10", "starting_structure": "a guess, made by putting other elements into another crystal's structure, with its cell estimated from like compounds, by learned potentials and a fit to DFT's volumes"}, "ground_state": {"method": "r²SCAN+rVV10", "program": "our DFT code", "energy_above_hull_meV_per_atom": 0, "magnetic_order": "antiferromagnetic", "kind_of_order_is_decided_in_this_method": false}, "notes_on_the_results": {"notes": ["The remaining notes are on the crystal's structure and ground state.", "The magnetic order is undecided, since the lowest states are too close to rank with confidence."]}, "run_times": {"this_property": ["Our DFT code, r²SCAN+rVV10 single point with Bader charges (18 atoms, 96 k-points, spin-polarised): 2.3 min on 16 vCPUs (Intel Xeon)."]}}